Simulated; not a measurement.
{"property": "nucleation of a metal on a surface: a small cluster, flat against heaped", "metal": "Mo", "atoms": 4, "substrate": "monolayer WSe₂", "series": ["Mo clusters on monolayer WSe₂, by the number of atoms", "Clusters of 4 atoms on monolayer WSe₂, by the metal", "Clusters of 4 Mo atoms, by the substrate"], "slab": "It's one free-standing layer. Its cell has 48 atoms.", "method": "Plane-wave PAW DFT, with a dipole correction, a 2×2 k-mesh and 0.03 eV of Gaussian smearing, from which the energies are extrapolated to none. r²SCAN+rVV10 (cutoff 450 eV) chose the structures. PBEsol (420 eV) and rev-vdW-DF2 (420 eV) relaxed those again wherever they give a value, with no wider search. Each of these has its own lattice constant. HSE06+D3(BJ) (420 eV) gives single points on r²SCAN+rVV10's structures. In the DFT code each final energy had a search for lower electronic states with collinear spins, which doesn't try every magnetic order. There is no spin–orbit, zero-point or thermal term, and no vibrations were calculated. The free atom is in each method's lowest state, which needn't be the real atom's.", "search": "The learned potentials PET-MAD-S v1.6.0 and PET-OMat-S v1.0.0 (with D3) and a third one relaxed 450 random, grown and altered starts, and any that split or came within 4.3 Å of its periodic image was dropped. r²SCAN+rVV10 at 450 eV on a 1×1 k-mesh shifted off Γ began to relax 18 of their low structures, and went on with 8, of which 4 had the full settings. A potential also chose some of the relaxations' steps, but every structure here ends on DFT's own forces (at most 0.06 eV/Å, or 0.08 in the other relaxed methods).", "definitions": "A cluster is heaped if an atom sits on top of others, or stands over 1.2 Å above one and clearly further from the slab, so an upright one counts. Any other is called flat, and can be tilted, puckered or even three-dimensional. Either may be a saddle. One under which a bond of the slab has parted counts apart, as reacted. Reactions, alloying and defects weren't searched for. But for their difference, the energies are of the lower of flat and heaped, and a positive binding is a gain.", "known_errors": "This method missed our own marks against measurements. In r²SCAN+rVV10, dimers' binding on metals had a median error of 47% (0.09 eV; always guessing the measured median gives 34%), too strong in 6 of 14, with the right sign in 10 of 11 changes over 0.1 eV. Lone atoms' binding, nearly all on metals, had a median error of 26% (0.53 eV; always guessing the measured median gives 15%), too strong in 21 of 26, with the right sign in 48 of 62 changes over 0.1 eV. Whether the flat cluster of six is the lower gave the observed wetting in 50 of 59 pairs, and wrongly said 'wets' in 9 and 'does not wet' in 0, while guessing that metals alone are wetted gets 50. No nitride, silica or passivated face was among these. A search of twice the effort from another seed, on 25 random pairs of this sort, ended over 0.1 eV lower for 8 of 129 structures and as much higher for 1 (by at most 1.2 eV, or 11% of that one's binding against free atoms). It found 6 forms that the first hadn't, and missed 3. With a denser mesh (and a metal one layer thicker) or a wider sheet, the binding per atom of 12 clusters of four against free atoms moved by at most 0.09 eV (2%). Heaped less flat moved by at most 0.11 eV (10% of its mean size), but for one case whose new search missed the lowest heap, by 2.0 eV.", "doubts": ["Some of these results are doubtful; see the notes after them."], "energies_eV": {"heaped less flat, for the whole cluster (positive if flat is lower)": {"r²SCAN+rVV10": -0.32, "PBEsol": -0.5, "rev-vdW-DF2": -0.4, "HSE06+D3(BJ)": -0.3}, "binding per atom, against lone adatoms": {"r²SCAN+rVV10": 1.85, "HSE06+D3(BJ)": 1.62}, "binding of the last atom, against a lone adatom": {"r²SCAN+rVV10": 3.04}, "energy per atom over the bulk metal": {"r²SCAN+rVV10": 3.41, "PBEsol": 3.37, "rev-vdW-DF2": 3.24}, "binding per atom, against free atoms": {"r²SCAN+rVV10": 2.58, "PBEsol": 3.75, "rev-vdW-DF2": 3.52, "HSE06+D3(BJ)": 2.63}, "binding against two clusters, of 2 and 2 atoms": {"r²SCAN+rVV10": 2.94, "PBEsol": 3.5, "rev-vdW-DF2": 3.03, "HSE06+D3(BJ)": 2.48}}, "agreement_on_the_sign": {"heaped less flat, for the whole cluster (positive if flat is lower)": "all 4 methods agree", "binding per atom, against lone adatoms": "all 4 methods agree"}, "reacted_over_the_lowest_intact_in_r²SCAN+rVV10_eV": -3.56, "structures_in_r²SCAN+rVV10": {"surface_cell_ang": [[13.2, 0.0], [6.6, 11.43]], "flat": {"shape": "planar", "raised_atoms": 0, "distances_between_neighbours_ang": [2.26, 2.27, 2.27, 2.27], "each_atom's_nearest_in_the_slab_ang": ["Se 2.58", "Se 2.76", "Se 2.68", "Se 2.58"], "heights_over_the_clean_slab's_highest_atom_but_H_ang": [2.52, 2.59, 2.55, 2.52], "largest_move_of_a_slab_atom_but_H_ang": 0.06, "bader_charge_e": 0.75, "atoms'_Hirshfeld_moments_muB": [0.9, -0.9, -0.9, 0.9], "moment_of_the_cell_muB": 0.0, "highest_filled_and_lowest_empty_level_on_the_mesh_from_the_vacuum_eV": [-4.03, -3.74], "binding_within_the_cluster_lifted_off_and_frozen_eV": 7.44, "binding_of_that_frozen_cluster_to_the_slab_eV": 2.54, "distance_to_its_periodic_image_ang": 10.2, "atoms_from_its_middle_ang": ["Mo -0.65 -1.17 -0.02", "Mo 1.59 -0.89 0.04", "Mo -1.60 0.90 0.00", "Mo 0.65 1.17 -0.02"], "nearest_slab_atoms_ang": ["Se -0.77 -1.50 -2.58", "Se 0.91 1.43 -2.58", "Se -2.39 1.39 -2.51", "Se 2.53 -1.46 -2.49"]}, "heaped": {"shape": "three-dimensional", "raised_atoms": 1, "distances_between_neighbours_ang": [2.1, 2.18, 2.56, 2.57, 2.66, 2.78], "each_atom's_nearest_in_the_slab_ang": ["Se 2.78", "Se 2.68", "Se 4.19", "Se 2.56, Se 2.57, Se 2.65"], "heights_over_the_clean_slab's_highest_atom_but_H_ang": [2.57, 2.65, 3.84, 1.7], "largest_move_of_a_slab_atom_but_H_ang": 0.14, "bader_charge_e": 0.79, "atoms'_Hirshfeld_moments_muB": [-0.8, 0.8, 0.8, -0.7], "moment_of_the_cell_muB": 0.0, "highest_filled_and_lowest_empty_level_on_the_mesh_from_the_vacuum_eV": [-3.91, -3.37], "binding_within_the_cluster_lifted_off_and_frozen_eV": 7.37, "binding_of_that_frozen_cluster_to_the_slab_eV": 2.94, "distance_to_its_periodic_image_ang": 10.9, "atoms_from_its_middle_ang": ["Mo -1.44 -0.52 -0.12", "Mo 0.46 -1.41 -0.04", "Mo 0.32 0.85 1.15", "Mo 0.66 1.07 -0.99"], "nearest_slab_atoms_ang": ["Se 0.76 -0.87 -2.65", "Se -0.93 2.16 -2.68", "Se 2.43 2.14 -2.64", "Se -2.51 -0.74 -2.68", "W 0.76 1.15 -4.34"]}, "reacted": {"shape": "three-dimensional", "distances_between_neighbours_ang": [2.16, 2.3, 2.4, 2.4, 2.96, 3.2], "each_atom's_nearest_in_the_slab_ang": ["Se 2.56, Se 2.56, Se 2.68", "Se 2.58, Se 2.58", "Se 2.64, Se 2.72"], "heights_over_the_clean_slab's_highest_atom_but_H_ang": [1.55, 2.11, 0.29, 2.12], "slab_bonds_parted": {"Se–W": 3}, "largest_move_of_a_slab_atom_but_H_ang": 3.84, "bader_charge_e": 1.84, "atoms'_Hirshfeld_moments_muB": [0.0, 0.0, 0.0, 0.0], "moment_of_the_cell_muB": 0.0, "highest_filled_and_lowest_empty_level_on_the_mesh_from_the_vacuum_eV": [-4.46, -3.7], "distance_to_its_periodic_image_ang": 10.3, "atoms_from_its_middle_ang": ["Mo -1.63 -0.36 0.03", "Mo 0.51 -1.29 0.60", "Mo -0.21 0.94 -1.23", "Mo 1.33 0.71 0.60"], "nearest_slab_atoms_ang": ["Se -0.64 0.27 2.30", "Se -1.98 -2.33 -1.57", "Se 1.31 -2.29 -1.64", "W -0.32 2.44 -3.44", "Se -3.61 0.52 -1.56", "Se 2.90 0.54 -1.61", "Se 1.31 3.32 -1.65", "W 1.28 -0.38 -3.30", "W -1.88 -0.37 -3.21", "Se -1.91 3.27 -1.60"]}}, "states_in_HSE06+D3(BJ)": {"flat": {"moment_of_the_cell_muB": 0.0, "highest_filled_and_lowest_empty_level_on_the_mesh_from_the_vacuum_eV": [-3.99, -3.52]}, "heaped": {"moment_of_the_cell_muB": 0.0, "highest_filled_and_lowest_empty_level_on_the_mesh_from_the_vacuum_eV": [-4.11, -3.17]}, "clean slab": {"band_edges_from_the_vacuum_on_a_3x3_mesh_through_Gamma_eV": [-5.48, -3.44]}, "D3's_part_of_heaped_less_flat_which_can_jump_with_coordination_eV": 0.12}, "lone_adatom": {"binding_against_the_free_atom_eV": {"r²SCAN+rVV10": 0.72, "HSE06+D3(BJ)": 1.01}, "in_r²SCAN+rVV10": {"each_atom's_nearest_in_the_slab_ang": ["Se 2.84, Se 2.85, Se 2.85"], "heights_over_the_clean_slab's_highest_atom_but_H_ang": [2.11], "largest_move_of_a_slab_atom_but_H_ang": 0.03, "bader_charge_e": 0.34, "atoms'_Hirshfeld_moments_muB": [5.0], "moment_of_the_cell_muB": 6.0, "highest_filled_and_lowest_empty_level_on_the_mesh_from_the_vacuum_eV": [-4.3, -3.48]}}, "free_atom's_unpaired_electrons": {"r²SCAN+rVV10": 6.0, "PBEsol": 6.0, "rev-vdW-DF2": 6.0, "HSE06+D3(BJ)": 6.0}, "bulk_metal_cohesive_energy_eV": {"r²SCAN+rVV10": 5.99, "PBEsol": 7.12, "rev-vdW-DF2": 6.76}, "clean_slab_in_r²SCAN+rVV10": {"band_edges_from_the_vacuum_on_a_3x3_mesh_through_Gamma_eV": [-5.35, -3.64]}, "other_runs": "Those of the lone adatom, the clean slab and the other references are in this pair's record of two atoms, and each smaller cluster's in its own.", "notes_on_the_results": {"doubts": ["With 2 and 4 Mo a reacted structure lies lower in r²SCAN+rVV10, so the intact ones that the energies use are only metastable.", "The program questioned the state or energy of the heaped cluster in HSE06+D3(BJ) (dispersion_reference_change)."]}, "run_times": ["relaxations with a learned potential, and not DFT, 5 runs (52 atoms): 1 to 12 s each on one shared H100.", "search for a cluster's structures on the learned potential PET-MAD-S v1.6.0 (52 atoms): 359 s on 8 vCPUs (AMD EPYC).", "search for a cluster's structures on the learned potential PET-OMat-S v1.0.0 (52 atoms): 412 s on 8 vCPUs (AMD EPYC).", "r²SCAN+rVV10 points of a first look at a cluster, in the DFT code, 12 runs (52 atoms): 298 to 626 s each on 8 vCPUs (AMD EPYC).", "r²SCAN+rVV10 points of a first look at a cluster (first steps chosen on PET-MAD-S v1.6.0, corrected to them), in the DFT code, 3 runs (52 atoms): 341 to 655 s each on 8 vCPUs (AMD EPYC).", "r²SCAN+rVV10 points of a first look at a cluster (first steps chosen on PET-OMat-S v1.0.0, corrected to them), in the DFT code, 3 runs (52 atoms): 420 to 605 s each on 8 vCPUs (AMD EPYC).", "r²SCAN+rVV10 points that relax a cluster (first steps chosen on PET-OMat-S v1.0.0, corrected to them), in the DFT code, 3 runs (52 atoms): 123 to 629 s each on 8 vCPUs (AMD EPYC).", "r²SCAN+rVV10 points that relax a cluster, in the DFT code, 4 runs (52 atoms): 166 to 618 s each on 8 vCPUs (AMD EPYC).", "r²SCAN+rVV10 points that relax a cluster (first steps chosen on PET-MAD-S v1.6.0, corrected to them), in the DFT code (52 atoms): 307 s on 8 vCPUs (AMD EPYC).", "r²SCAN+rVV10 points that relax a cluster, with the search for lower states (first steps chosen on PET-OMat-S v1.0.0, corrected to them), in the DFT code, 2 runs (52 atoms): 403 to 1,674 s each on 16 vCPUs (AMD EPYC).", "r²SCAN+rVV10 points that relax a cluster, with the search for lower states, in the DFT code (52 atoms): 485 s on 16 vCPUs (AMD EPYC).", "r²SCAN+rVV10 points that relax a cluster, with the search for lower states (first steps chosen on PET-MAD-S v1.6.0, corrected to them), in the DFT code (52 atoms): 941 s on 16 vCPUs (AMD EPYC).", "PBEsol points that relax a cluster, with the search for lower states (first steps chosen on PET-OMat-S v1.0.0, corrected to them), in the DFT code (52 atoms): 261 s on 16 vCPUs (AMD EPYC).", "rev-vdW-DF2 points that relax a cluster, with the search for lower states (first steps chosen on PET-OMat-S v1.0.0, corrected to them), in the DFT code (52 atoms): 294 s on 16 vCPUs (AMD EPYC).", "HSE06+D3(BJ) single point of a cluster on its slab, with the search for lower states, in the DFT code, 2 runs (52 atoms): 75 to 125 s each on one H100.", "r²SCAN+rVV10 single points of a cluster lifted off its slab, with the search for lower states, in the DFT code, 2 runs (4 atoms): 112 to 378 s each on 8 vCPUs (AMD EPYC).", "PBEsol points that relax a cluster, with the search for lower states, in the DFT code (52 atoms): 300 s on 16 vCPUs (AMD EPYC).", "rev-vdW-DF2 points that relax a cluster, with the search for lower states, in the DFT code (52 atoms): 380 s on 16 vCPUs (AMD EPYC)."]}